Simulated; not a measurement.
{"reaction": "SiH2I2 + SiCl2 → SiH2ISiCl2I", "what": "Insertion in the gas: SiCl2 inserts into the Si–I bond.", "about": "One reaction of two uncharged molecules in the gas. The first is a precursor for atomic layer or chemical vapour deposition, a fragment of one or the product of its earlier exchanges, and the other a co-reactant, etchant, by-product or radical that it may meet. Such reactions run where doses overlap, and are only analogues of those on a surface. The reaction was listed by rule, so the same pair may react faster in another way, and its molecules may never have been made. Each is taken as a monomer, though some, such as BH3 and many of Al's, dimerise. Formulas show which atoms are joined, and no multiple bonds.", "method": {"program": "PySCF 2.15.1, in Gaussian basis sets with density fitting. Elements beyond Kr have scalar-relativistic core potentials, and lighter ones no relativity.", "search": "The learned potential OrbMol-v2 searched each molecule's shapes, conformers and spins. It sought the path from random guesses with the bonds half made, and by drawing the free molecules together, and followed each saddle down on both sides. Isomers of one complex are taken to interconvert freely.", "structures": "The lowest few forms of each molecule and the lowest path's saddles were relaxed in ωB97X-D3(BJ), in def2-TZVP with def2-SVP on C and H. So were that path's intermediates, and the reactants' complex and the deepest one where the potential binds them by over 34 kJ/mol, in one whole spin. That functional also gave the harmonic vibrations (by finite differences), the dipoles, the Mayer bond orders and the Hirshfeld charges, whose free atoms are spherical, spin-restricted Hartree–Fock ones.", "energies": "Single points on those structures in def2-TZVPD, with no counterpoise correction. ωB97M-V is the main method, and each molecule has the spin that is lowest in it. Open shells are unrestricted, and so is a singlet saddle, pair's complex or molecule with a partly filled d shell, where ωB97X-D3(BJ) finds that lower. Those states were tested for stability only in that functional, from which the others start. The d⁰ molecules of Cr, Ru and Os were tested too, unless a doubt says otherwise, but are taken as open shells only where all four functionals prefer that by 8 kJ/mol or more, since exact exchange favours it. Other singlet molecules are restricted and untested. r²SCAN has no exact exchange, and usually puts barriers too low. Spin–orbit coupling is left out, but for the levels of free O, OH and halogen atoms, which are from separate first-order PBE0 runs in our DFT code.", "CCSD(T)": "On restricted Hartree–Fock orbitals with a frozen core, in def2-TZVPP, plus MP2's change on going to def2-QZVPP. It isn't extrapolated to a complete basis. Transition metals' outer s and p shells, and the d shells of Ga to Br and In to I, are correlated in these valence bases with no counterpoise correction, which overbinds their saddles and complexes (by up to 26 kJ/mol, or 39%, in a few tests in MP2).", "thermal_terms": "Ideal gases at 1 bar, of rigid rotors with unscaled harmonic vibrations, each in one conformer. The entropy of modes under about 100 cm⁻¹ is damped by Grimme's formula. All the methods share these terms.", "rates": "Transition-state theory from the free reactants over each saddle, with Eckart's tunnelling. That is in series with their meeting, as hard spheres 5 Å across, and with the products' parting, by detailed balance with such a meeting (or for a single product, with its falling apart at kT/h). They're forward rates, in the limit of high pressure, with any complex in a steady state. An error of 10 kJ/mol changes one eightfold at 300 °C. The shared entropies' error can be tenfold too, and isn't in the spread."}, "known_errors": ["Against measurements on small molecules, ωB97M-V missed three of our five marks. Its reaction enthalpies are off by 7 kJ/mol on average (8%) in 27 cases with no transition metal, which passed, and by 20 (24%) in 14 with one, which missed. Its 16 rates of abstraction are off threefold on average, which passed. Its 12 other rates are off twentyfold, and their changes between like cases by 106%, which missed. The worst are its only two of transition metals: Ti(NMe2)4 with NH3 is ten million times too slow, for no known reason, and Fe(CO)4 with H2, which changes spin, 20,000 times too fast. Its 20 activation energies are off by 7 kJ/mol (42%), which missed. In that order CCSD(T), which lacks that Ti case, is off by 6%, 16%, elevenfold, eightfold and 21%. Four more cases have no calculated rate. Nearly all the rates are of silanes and germanes, and none is of Mo, W, Ru, Rh or Ir, nor of an exchange between centres, a silylation, an addition to an oxo or a transfer of O.", "In 47 random cases with a rate, most of them small, a separate search from other random starts gave one over ten times higher in 1 (2%), by 300,000 times, and over ten times lower in 2.", "DFT refines only the potential's lowest saddle for a stage, unless that fails. "], "molecules": {"SiH2I2": {"spin": "singlet", "reacting_bonds": ["Si–I 2.41 Å, order 1.18"], "charges_e": ["Si +0.24"], "dipole_D": 0.84, "symmetry_number": 2}, "SiCl2": {"spin": "singlet", "dipole_D": 0.89, "symmetry_number": 2}, "SiH2ISiCl2I": {"spin": "singlet", "reacting_bonds": ["Si–Si 2.31 Å, order 0.91", "Si–I 2.40 Å, order 1.21"], "charges_e": ["Si +0.19", "Si +0.20"], "dipole_D": 1.03, "symmetry_number": 1}}, "the_parted_bond_in_the_product": "Si–I 3.85 Å, order 0.03", "reaction_enthalpy_at_298_K_kJ_mol": {"ωB97M-V": -132.5, "PW6B95-D3(BJ)": -144.2, "PBE0-D3(BJ)": -160.9, "r²SCAN-D4": -158.1, "CCSD(T)": -145.3, "range": "28.4 kJ/mol, 19% of their mean size", "signs": "agree"}, "of_which_zero_point_kJ_mol": 5.0, "reaction_entropy_at_298_K_J_mol_K": -163.6, "ωB97M-V_reaction_free_energy_at_1_bar_kJ_mol": {"100 °C": -70.6, "200 °C": -53.2, "300 °C": -35.8, "400 °C": -18.5}, "paths": [{"whole_spin": "singlet", "tries": 192, "path": "The lowest found. A lower one may exist.", "stages": [{"saddle_between": "the reactants' complex and the product, by descents in DFT", "imaginary_mode_cm-1": "178i", "enthalpy_over_the_free_reactants_at_298_K_kJ_mol": {"ωB97M-V": 39.4, "PW6B95-D3(BJ)": 17.4, "PBE0-D3(BJ)": 6.8, "r²SCAN-D4": 9.7, "CCSD(T)": 33.9, "range": "32.6 kJ/mol, 152% of their mean size", "signs": "agree"}, "of_which_zero_point_kJ_mol": 2.9, "entropy_at_298_K_J_mol_K": -171.1, "parting": ["Si–I 2.57 Å, order 0.82"], "forming": ["Si–Si 2.58 Å, order 0.54", "Si–I 2.73 Å, order 0.61"], "charge_on_the_first_reactants_atoms_e": 0.05, "structure_Å": "I 0.00 0.00 0.00; Si 1.58 1.01 1.75; H 2.31 -0.28 1.93; H 2.57 1.95 1.19; I 0.81 1.33 4.03; Cl -0.30 3.60 -0.89; Si -0.28 2.57 0.89; Cl -2.23 2.56 1.53"}]}], "rates": {"°C": [100, 200, 300, 400], "log10_rate_constant_cm3_per_molecule_and_s": {"ωB97M-V": [-21.0, -19.7, -18.9, -18.3], "PW6B95-D3(BJ)": [-17.9, -17.3, -16.9, -16.6], "PBE0-D3(BJ)": [-16.4, -16.1, -15.9, -15.8], "r²SCAN-D4": [-16.8, -16.5, -16.2, -16.0], "CCSD(T)": [-20.2, -19.1, -18.4, -17.9], "range": [4.6, 3.6, 3.0, 2.5]}, "ωB97M-V_log10_chance_per_collision": [-11.4, -10.2, -9.4, -8.8], "ωB97M-V_limited_at_300_°C_by": "a saddle", "ωB97M-V_tunnelling_factor_at_the_highest_saddle": [1.0, 1.0, 1.0, 1.0]}, "doubts": ["A single product has to lose its energy in collisions, so at a reactor's low pressure the rate can be far lower, or the product may fall apart in another way."], "run_times": ["search over shapes, conformers and spins, with the learned potential OrbMol-v2, 3 runs (3 to 8 atoms): 10 to 26 s each on 4 vCPUs (AMD EPYC).", "ωB97X-D3(BJ) relaxations and vibrations, and single points in four functionals, in PySCF, 2 runs (3 to 5 atoms): 74 to 118 s each on 4 vCPUs (AMD EPYC).", "ωB97X-D3(BJ) relaxations and vibrations, and single points in four functionals, in PySCF (8 atoms): 502 s on 8 vCPUs (AMD EPYC).", "search for a reaction's path, with the learned potential OrbMol-v2, 2 runs (8 atoms): 124 to 129 s each on 16 vCPUs (AMD EPYC, Intel Xeon).", "ωB97X-D3(BJ) saddle search and vibrations, and single points in four functionals, in PySCF (8 atoms): 1,888 s on 8 vCPUs (Intel Xeon).", "CCSD(T) in a triple-zeta basis, and MP2 in that and a quadruple-zeta one, in PySCF, 2 runs (8 atoms): 774 to 1,103 s each on 16 vCPUs (AMD EPYC).", "CCSD(T) in a triple-zeta basis, and MP2 in that and a quadruple-zeta one, in PySCF (5 atoms): 122 s on 8 vCPUs (AMD EPYC).", "CCSD(T) in a triple-zeta basis, and MP2 in that and a quadruple-zeta one, in PySCF (3 atoms): 32 s on 4 vCPUs (AMD EPYC)."]}